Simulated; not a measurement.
{"reaction": "TiCl4 + Si2Cl6 → Ti(SiCl3)Cl3 + SiCl4", "what": "Silylation in the gas: Cl on Ti changes places with SiCl3 on the Si of Si2Cl6.", "about": "One reaction of two uncharged molecules in the gas. The first is a precursor for atomic layer or chemical vapour deposition, a fragment of one or the product of its earlier exchanges, and the other a co-reactant, etchant, by-product or radical that it may meet. Such reactions run where doses overlap, and are only analogues of those on a surface. The reaction was listed by rule, so the same pair may react faster in another way, and its molecules may never have been made. Each is taken as a monomer, though some, such as BH3 and many of Al's, dimerise. Formulas show which atoms are joined, and no multiple bonds.", "method": {"program": "PySCF 2.15.1, in Gaussian basis sets with density fitting. Elements beyond Kr have scalar-relativistic core potentials, and lighter ones no relativity.", "search": "The learned potential OrbMol-v2 searched each molecule's shapes, conformers and spins. It sought the path from random guesses with the bonds half made, and by drawing the free molecules together, and followed each saddle down on both sides. Isomers of one complex are taken to interconvert freely.", "structures": "The lowest few forms of each molecule and the lowest path's saddles were relaxed in ωB97X-D3(BJ), in def2-TZVP with def2-SVP on C and H. So were that path's intermediates, and the reactants' complex and the deepest one where the potential binds them by over 34 kJ/mol, in one whole spin. That functional also gave the harmonic vibrations (by finite differences), the dipoles, the Mayer bond orders and the Hirshfeld charges, whose free atoms are spherical, spin-restricted Hartree–Fock ones.", "energies": "Single points on those structures in def2-TZVPD, with no counterpoise correction. ωB97M-V is the main method, and each molecule has the spin that is lowest in it. Open shells are unrestricted, and so is a singlet saddle, pair's complex or molecule with a partly filled d shell, where ωB97X-D3(BJ) finds that lower. Those states were tested for stability only in that functional, from which the others start. The d⁰ molecules of Cr, Ru and Os were tested too, unless a doubt says otherwise, but are taken as open shells only where all four functionals prefer that by 8 kJ/mol or more, since exact exchange favours it. Other singlet molecules are restricted and untested. r²SCAN has no exact exchange, and usually puts barriers too low. Spin–orbit coupling is left out, but for the levels of free O, OH and halogen atoms, which are from separate first-order PBE0 runs in our DFT code.", "CCSD(T)": "On restricted Hartree–Fock orbitals with a frozen core, in def2-TZVPP, plus MP2's change on going to def2-QZVPP. It isn't extrapolated to a complete basis. Transition metals' outer s and p shells, and the d shells of Ga to Br and In to I, are correlated in these valence bases with no counterpoise correction, which overbinds their saddles and complexes (by up to 26 kJ/mol, or 39%, in a few tests in MP2).", "thermal_terms": "Ideal gases at 1 bar, of rigid rotors with unscaled harmonic vibrations, each in one conformer. The entropy of modes under about 100 cm⁻¹ is damped by Grimme's formula. All the methods share these terms.", "rates": "Transition-state theory from the free reactants over each saddle, with Eckart's tunnelling. That is in series with their meeting, as hard spheres 5 Å across, and with the products' parting, by detailed balance with such a meeting (or for a single product, with its falling apart at kT/h). They're forward rates, in the limit of high pressure, with any complex in a steady state. An error of 10 kJ/mol changes one eightfold at 300 °C. The shared entropies' error can be tenfold too, and isn't in the spread."}, "known_errors": ["Against measurements on small molecules, ωB97M-V missed three of our five marks. Its reaction enthalpies are off by 7 kJ/mol on average (8%) in 27 cases with no transition metal, which passed, and by 20 (24%) in 14 with one, which missed. Its 16 rates of abstraction are off threefold on average, which passed. Its 12 other rates are off twentyfold, and their changes between like cases by 106%, which missed. The worst are its only two of transition metals: Ti(NMe2)4 with NH3 is ten million times too slow, for no known reason, and Fe(CO)4 with H2, which changes spin, 20,000 times too fast. Its 20 activation energies are off by 7 kJ/mol (42%), which missed. In that order CCSD(T), which lacks that Ti case, is off by 6%, 16%, elevenfold, eightfold and 21%. Four more cases have no calculated rate. Nearly all the rates are of silanes and germanes, and none is of Mo, W, Ru, Rh or Ir, nor of an exchange between centres, a silylation, an addition to an oxo or a transfer of O.", "In 47 random cases with a rate, most of them small, a separate search from other random starts gave one over ten times higher in 1 (2%), by 300,000 times, and over ten times lower in 2.", "DFT refines only the potential's lowest saddle for a stage, unless that fails. "], "molecules": {"TiCl4": {"spin": "singlet", "reacting_bonds": ["Ti–Cl 2.16 Å, order 1.20"], "dipole_D": 0.0, "symmetry_number": 12}, "Si2Cl6": {"spin": "singlet", "reacting_bonds": ["Si–Si 2.31 Å, order 0.90"], "charges_e": ["Si +0.24"], "dipole_D": 0.0, "symmetry_number": 6}, "Ti(SiCl3)Cl3": {"spin": "singlet", "reacting_bonds": ["Ti–Si 2.50 Å, order 0.92"], "dipole_D": 1.36, "symmetry_number": 3}, "SiCl4": {"spin": "singlet", "reacting_bonds": ["Si–Cl 2.02 Å, order 1.25"], "charges_e": ["Si +0.34"], "dipole_D": 0.01, "symmetry_number": 12}}, "reaction_enthalpy_at_298_K_kJ_mol": {"ωB97M-V": 50.9, "PW6B95-D3(BJ)": 62.7, "PBE0-D3(BJ)": 68.0, "r²SCAN-D4": 78.2, "CCSD(T)": 64.4, "range": "27.3 kJ/mol, 42% of their mean size", "signs": "agree"}, "of_which_zero_point_kJ_mol": -0.6, "reaction_entropy_at_298_K_J_mol_K": 5.1, "ωB97M-V_reaction_free_energy_at_1_bar_kJ_mol": {"100 °C": 49.3, "200 °C": 49.4, "300 °C": 49.6, "400 °C": 49.8}, "paths": [{"whole_spin": "singlet", "tries": 192, "path": "The lowest found. A lower one may exist.", "stages": [{"saddle_between": "the reactants' complex and the products' complex, by descents in DFT", "imaginary_mode_cm-1": "139i", "enthalpy_over_the_free_reactants_at_298_K_kJ_mol": {"ωB97M-V": 218.1, "PW6B95-D3(BJ)": 192.5, "PBE0-D3(BJ)": 207.8, "r²SCAN-D4": 222.0, "range": "29.5 kJ/mol, 14% of their mean size", "signs": "agree"}, "of_which_zero_point_kJ_mol": 1.6, "entropy_at_298_K_J_mol_K": -187.0, "parting": ["Ti–Cl 2.53 Å, order 0.49", "Si–Si 2.74 Å, order 0.43"], "forming": ["Ti–Si 2.73 Å, order 0.43", "Si–Cl 2.17 Å, order 0.85"], "other_bonds_between_the_two": ["Ti–Cl 2.48 Å, order 0.54", "Ti–Si 3.29 Å, order 0.15"], "charge_on_the_first_reactants_atoms_e": -0.04, "structure_Å": "Ti 0.00 0.00 0.00; Cl -1.60 -1.41 -0.48; Cl 0.89 -0.49 1.92; Cl -1.29 1.64 0.62; Cl 1.66 -1.69 -0.89; Cl 1.74 1.36 -4.06; Si 0.48 0.93 -2.53; Cl -1.12 2.15 -2.76; Cl 1.60 1.71 -0.83; Si 0.48 -1.81 -2.71; Cl -0.16 -3.72 -2.39; Cl -1.08 -1.13 -3.90; Cl 2.04 -1.91 -4.01"}]}], "rates": {"°C": [100, 200, 300, 400], "log10_rate_constant_cm3_per_molecule_and_s": {"ωB97M-V": [-46.7, -40.1, -35.7, -32.6], "PW6B95-D3(BJ)": [-43.2, -37.3, -33.4, -30.7], "PBE0-D3(BJ)": [-45.3, -39.0, -34.8, -31.8], "r²SCAN-D4": [-47.3, -40.5, -36.1, -32.9], "range": [4.1, 3.2, 2.7, 2.2]}, "ωB97M-V_log10_chance_per_collision": [-37.1, -30.5, -26.1, -23.1], "ωB97M-V_limited_at_300_°C_by": "a saddle", "ωB97M-V_tunnelling_factor_at_the_highest_saddle": [1.0, 1.0, 1.0, 1.0]}, "run_times": ["search over shapes, conformers and spins, with the learned potential OrbMol-v2, 4 runs (5 to 8 atoms): 10 to 23 s each on 4 vCPUs (AMD EPYC, Intel Xeon).", "ωB97X-D3(BJ) relaxations and vibrations, and single points in four functionals, in PySCF, 3 runs (5 to 8 atoms): 105 to 576 s each on 8 vCPUs (AMD EPYC).", "ωB97X-D3(BJ) relaxations and vibrations, and single points in four functionals, in PySCF (8 atoms): 507 s on 16 vCPUs (Intel Xeon).", "search for a reaction's path, with the learned potential OrbMol-v2, 2 runs (13 atoms): 210 to 252 s each on 16 vCPUs (AMD EPYC, Intel Xeon).", "ωB97X-D3(BJ) saddle search and vibrations, and single points in four functionals, in PySCF (13 atoms): 8,799 s on 32 vCPUs (AMD EPYC).", "CCSD(T) in a triple-zeta basis, and MP2 in that and a quadruple-zeta one, in PySCF, 2 runs (5 atoms): 164 to 423 s each on 8 vCPUs (AMD EPYC).", "CCSD(T) in a triple-zeta basis, and MP2 in that and a quadruple-zeta one, in PySCF, 2 runs (8 atoms): 1,452 to 2,582 s each on 16 vCPUs (AMD EPYC)."]}